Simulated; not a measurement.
{"series": "Co at the Σ5 (310)[001] symmetric tilt boundary of fcc metals", "what_changes": "the host", "about": "These values are gathered from the members' own records, and the series may have further members that aren't given here. A pair of members is compared in the methods that have both. The methods disagree on it if two put it in opposite orders, each by more than any stated margin, and it's otherwise too close to tell if one is within that margin. Signs are counted likewise. A percentage is null where the mean size is within the margin. Agreement between methods doesn't show that they're right.", "quantities": [{"quantity": "segregation energy, in eV: the guest's lowest form at the boundary less its lowest in the bulk, so negative where it's bound", "methods_and_checks": [{"for": ["Ni"], "about": "In our tests on 14 cases in metals, twice the area moved the lowest segregation energy by 0.04 eV on average (6% of the mean size, and at most 0.20 eV), and the change in the work of separation by 0.05 eV on average (5% of the mean size, and at most 0.39 eV). Harder searches on other potentials found a form over 0.05 eV lower, in the bulk or at the boundary, in none of 40 random cases, and on the faces in 1 of 40. This sort missed its lab check, of segregation energies in metals. Differences between guests' enthalpies in one metal were off by 0.43 eV, or 139% of their measured size. The median of three of our higher-energy boundaries stood for a polycrystal. Ours is the lowest site's energy at 0 K, while a measurement is made hot, and averages over many sites."}, {"for": ["Cu", "Rh", "Ir"], "about": "r²SCAN relaxations, from a learned potential's search, with the other methods as single points on those structures, scaled to their own lattices. They're at 0 K, with one guest in a small periodic cell. In our tests on 14 cases in metals, twice the area moved the lowest segregation energy by 0.04 eV on average (6% of the mean size, and at most 0.20 eV), and the change in the work of separation by 0.05 eV on average (5% of the mean size, and at most 0.39 eV). Harder searches on other potentials found a form over 0.05 eV lower, in the bulk or at the boundary, in none of 40 random cases, and on the faces in 1 of 40. This sort missed its lab check, of segregation energies in metals. Differences between guests' enthalpies in one metal were off by 0.43 eV, or 139% of their measured size. The median of three of our higher-energy boundaries stood for a polycrystal. Ours is the lowest site's energy at 0 K, while a measurement is made hot, and averages over many sites."}], "members": [{"member": "Ni"}, {"member": "Cu", "r²SCAN": -0.1}, {"member": "Rh", "r²SCAN": -0.13, "PBEsol": -0.19, "RPBE": -0.13}, {"member": "Ir", "r²SCAN": -0.12, "PBEsol": -0.17, "RPBE": -0.14}]}, {"quantity": "change in the ideal work of separation, in eV for each guest, when the boundary is parted into two free faces, with the guest in its lowest form on or just under either face", "methods_and_checks": [{"for": ["Ni"], "about": "In our tests on 14 cases in metals, twice the area moved the lowest segregation energy by 0.04 eV on average (6% of the mean size, and at most 0.20 eV), and the change in the work of separation by 0.05 eV on average (5% of the mean size, and at most 0.39 eV). Harder searches on other potentials found a form over 0.05 eV lower, in the bulk or at the boundary, in none of 40 random cases, and on the faces in 1 of 40. This sort passed its lab check, of the sign of a guest's effect on cohesion in metals. Most of those measurements are loose, and the size of the change is unchecked."}, {"for": ["Cu", "Rh", "Ir"], "about": "r²SCAN relaxations, from a learned potential's search, with the other methods as single points on those structures, scaled to their own lattices. They're at 0 K, with one guest in a small periodic cell. In our tests on 14 cases in metals, twice the area moved the lowest segregation energy by 0.04 eV on average (6% of the mean size, and at most 0.20 eV), and the change in the work of separation by 0.05 eV on average (5% of the mean size, and at most 0.39 eV). Harder searches on other potentials found a form over 0.05 eV lower, in the bulk or at the boundary, in none of 40 random cases, and on the faces in 1 of 40. This sort passed its lab check, of the sign of a guest's effect on cohesion in metals. Most of those measurements are loose, and the size of the change is unchecked."}], "members": [{"member": "Ni"}, {"member": "Cu", "r²SCAN": 0.11}, {"member": "Rh", "r²SCAN": -0.27, "PBEsol": -0.02, "RPBE": -0.02}, {"member": "Ir", "r²SCAN": -0.6, "PBEsol": -0.34, "RPBE": -0.34}]}]}